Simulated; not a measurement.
{"material": "R-3 CrBr₃(0001) on Fm-3m Mg₂Ge(110)", "family": "junctions of semiconductors and insulators", "design": {"substrate": "Mg2Ge", "film": "CrBr3", "fit": 1}, "method": "One abrupt interface between two stoichiometric slabs in vacuum, at 0 K, with the film strained to the substrate. Indices are on the axes of each space group's standard setting. Each crystal was relaxed beforehand in r²SCAN+rVV10 in VASP. The learned potential PET-MAD ranked its faces and endings, and with D3 chose the arrangement, and but for magnetic metals and some other magnets set the film's thinning and inner displacements and each slab's far face, which DFT holds as they are. r²SCAN+rVV10 in our DFT code (PAW, 480 eV, dipole correction) relaxed up to 6 Å on each side of the interface, and the same atoms of each slab alone, for up to three pairs of endings. The values are those of the pair with the highest work of separation less the cost of its two cuts, which is the potential's less what the bare slabs gain in DFT. Band edges are those of the unstrained bulk crystals in HSE06, plus any spin–orbit shift from r²SCAN in VASP, lined up by the atoms' potentials in each slab's middle, and followed to the interface along any field there.", "check_against_measurements": {"summary": "The valence offsets were compared with published measurements on 103 pairs, whatever face was measured, and the conduction offsets on 40, many of them derived from measured gaps. They were 0.91 and 0.93 eV off (root mean square). Half of the valence offsets were within 0.38 eV, but 19 missed by over 1 eV, and the worst by 3.9 eV. Sorted afterwards, those with a face that is said to be made neutral by a partly filled plane, or with a warning of a field, did no better than predicting no change, and those with a gap of over 6 eV were about 1.2 eV off. The work and the dipole are unchecked. About a fifth of the library was added after this comparison: most of its magnets, ordered alloys and semimetals, every crystal of over 24 atoms, and those with Pr, Nd or a noble gas.", "properties": {"valence offset": {"bar": "missed, with a mean error in a change of 0.92 eV, against a bar of 0.35 and 1.76 for predicting no change", "least_change_taken_as_resolved": "0.95 eV"}, "conduction offset": {"bar": "missed, with a mean error in a change of 0.70 eV, against a bar of 0.35 and 1.42 for predicting no change", "least_change_taken_as_resolved": "0.95 eV"}}}, "known_limit": "Our DFT code often warns that a k-mesh, which is shifted off Γ, lacks the crystal's symmetry. For 107 bulk crystals with that warning, the HSE06 gaps were within 0.1 eV of VASP's. Its effect on the slabs is untested.", "warnings": ["HSE06 can miss a magnet's gap by over 1 eV. It makes those of iron(III)'s and chromium(III)'s oxides too wide, and those of manganese(II)'s compounds too narrow.", "Nothing tests how far the two crystals would react in time, or whether this interface could be grown. Other faces, endings or oxygen contents can give very different values."], "caution": "Some of these results are doubtful; see the notes after them.", "substrate": {"formula": "Mg2Ge", "space_group": "Fm-3m", "lattice_lengths_A": [6.343, 6.343, 6.343], "face": "(110)", "cells_in_the_ending": 1, "outer_planes_before_relaxing": "Mg₂Ge, Mg₂Ge at 2.2 Å", "on_the_relaxed_bare_face": "each element's outermost atom lies at a depth of 0.0 Å for Ge and 0.1 Å for Mg", "hse06_gap_eV": 0.42, "r2scan_rvv10_gap_without_spin_orbit_coupling_eV": 0.39, "spin_orbit_coupling_included": true, "bare_ionisation_energy_eV": 4.11, "bare_electron_affinity_eV": 3.69}, "film": {"formula": "CrBr3", "space_group": "R-3", "lattice_lengths_A": [6.324, 6.324, 18.365], "face": "(0001)", "cells_in_the_ending": 1, "outer_planes_before_relaxing": "Br₃, Cr₂ at 1.4 Å, Br₃ at 2.9 Å", "on_the_relaxed_bare_face": "each element's outermost atom lies at a depth of 0.0 Å for Br and 1.4 Å for Cr", "note": "The lattice lengths are the unstrained crystal's, and the bare levels the strained film's.", "hse06_gap_eV": 3.0, "r2scan_rvv10_gap_without_spin_orbit_coupling_eV": 2.02, "spin_orbit_coupling_included": true, "bare_ionisation_energy_eV": 7.48, "bare_electron_affinity_eV": 4.48}, "fit": "4 cells of CrBr₃(0001) on 5 of Mg₂Ge(110), with [1-210] along [001], in 142.2 Å² and 246 atoms; the film is strained by +2.4% and +0.3% in the plane and −1.5% along its normal", "values": {"valence_offset_eV": -2.28, "conduction_offset_eV": 0.3, "work_of_separation_J_per_m2": 0.33, "shortest_distance_across_A": 2.86, "interface_dipole_eV": 1.09, "alignment": "straddling (type I), with the lower conduction edge in Mg₂Ge and the higher valence edge in Mg₂Ge"}, "standard_errors": {}, "definitions": {"valence_offset_eV": "The film's valence edge less the substrate's.", "conduction_offset_eV": "The film's conduction edge less the substrate's.", "work_of_separation_J_per_m2": "The energy to part the interface into two relaxed slabs, with the film still strained.", "shortest_distance_across_A": "The shortest distance between an atom of the substrate and one of the film.", "interface_dipole_eV": "How far joining raises the film's levels against the substrate's, from where a common vacuum level puts them."}, "search": ["the learned potential PET-MAD, with D3's dispersion, relaxed 32 placings, and has a work of separation of 0.24 J/m² for this one", "Mg₂Ge ends, before relaxing and in one cell of its face, in Mg₂Ge, Mg₂Ge at 2.2 Å", "CrBr₃ ends, before relaxing and in one cell of its face, in Br₃, Cr₂ at 1.4 Å, Br₃ at 2.9 Å", "the potential has no spin, and was given Al in place of Cr", "in the search, magnetic CrBr₃ kept its bulk's structure throughout"], "other_endings": [], "bonding": "shortest distance across 2.86 Å (Br–Mg, the film's atom first); contacts within 1.17 times their covalent radii and 0.7 Å of both atoms' shortest: Br–Mg 2.1 per nm² at 2.86–2.95 Å", "magnetism": ["bulk CrBr₃ is ferromagnetic, with 3.0 µB on Cr and 3.0 µB for each formula unit, which came lowest from 8 collinear starts in VASP's r²SCAN before it was relaxed, though another nearly ties with it; longer and non-collinear orders weren't tried, and the real crystal's may differ", "in our DFT code's spheres, which differ from VASP's, its magnetic atoms nearest the interface have 2.9 to 3.2 µB on Cr, against 2.9 µB on Cr at the bare face; inside the slab they have 2.8 to 2.9 µB on Cr", "CrBr₃'s spin–orbit shifts are for one arbitrary direction of its spins", "with spins started as in the bulk, the joined cell has 72.9 µB, and its parts 72.0"], "moments_of_the_structures_atoms_bohr_magnetons": [-0.0, -0.0, 0.0, -0.0, -0.0, 0.0, -0.0, -0.0, 0.0, -0.0, -0.0, -0.0, -0.0, -0.0, -0.0, -0.0, -0.0, -0.0, -0.0, -0.0, -0.0, -0.0, -0.0, -0.01, -0.01, -0.01, -0.01, -0.0, 0.0, -0.05, -0.0, -0.0, 0.0, -0.0, -0.0, 0.0, -0.0, -0.0, 0.0, -0.0, -0.0, -0.0, -0.0, -0.0, -0.0, -0.0, -0.0, -0.0, -0.0, -0.0, -0.0, -0.0, -0.0, -0.01, -0.01, -0.0, -0.01, 0.0, 0.0, -0.03, -0.0, -0.0, 0.0, -0.0, -0.0, 0.0, -0.0, -0.0, 0.0, -0.0, -0.0, -0.0, -0.0, -0.0, -0.0, -0.0, -0.0, -0.0, -0.0, -0.0, -0.0, -0.0, -0.0, -0.01, -0.0, -0.01, -0.01, 0.0, -0.0, -0.03, -0.0, -0.0, 0.0, -0.0, -0.0, 0.0, -0.0, -0.0, 0.0, -0.0, -0.0, -0.0, -0.0, -0.0, -0.0, -0.0, -0.0, -0.0, -0.0, -0.0, -0.0, -0.0, -0.0, -0.01, -0.0, -0.01, -0.01, 0.0, -0.0, -0.03, -0.0, -0.0, 0.0, -0.0, -0.0, 0.0, -0.0, -0.0, 0.0, -0.0, -0.0, -0.0, -0.0, -0.0, -0.0, -0.0, -0.0, -0.0, -0.0, -0.0, -0.0, -0.0, -0.0, -0.01, -0.01, -0.0, -0.01, -0.0, 0.0, -0.04, -0.04, -0.04, -0.04, 2.85, 2.85, -0.04, -0.04, -0.04, -0.04, -0.04, -0.04, 2.85, 2.86, -0.04, -0.04, -0.04, -0.04, -0.03, -0.04, 2.97, 2.94, -0.05, -0.05, -0.03, -0.04, -0.04, -0.04, 2.85, 2.85, -0.04, -0.04, -0.04, -0.04, -0.04, -0.04, 2.86, 2.86, -0.04, -0.04, -0.04, -0.04, -0.03, -0.03, 3.2, 2.89, -0.04, -0.03, -0.03, -0.04, -0.04, -0.04, 2.85, 2.85, -0.04, -0.04, -0.04, -0.04, -0.04, -0.04, 2.85, 2.86, -0.04, -0.04, -0.04, -0.03, -0.04, -0.04, 2.99, 3.04, -0.03, -0.04, -0.05, -0.04, -0.04, -0.04, 2.85, 2.85, -0.04, -0.04, -0.04, -0.04, -0.04, -0.04, 2.85, 2.86, -0.04, -0.04, -0.04, -0.04, -0.04, -0.04, 2.9, 3.07, -0.04, -0.04, -0.04], "structure": {"cell_A": [[0.0, 6.342, 0.0], [-22.424, 0.0, 0.0], [0.0, 0.0, 51.84]], "symbols": "Mg Mg Ge Mg Mg Ge Mg Mg Ge Mg Mg Ge Mg Mg Ge Mg Mg Ge Mg Mg Ge Mg Mg Ge Mg Mg Ge Mg Mg Ge Mg Mg Ge Mg Mg Ge Mg Mg Ge Mg Mg Ge Mg Mg Ge Mg Mg Ge Mg Mg Ge Mg Mg Ge Mg Mg Ge Mg Mg Ge Mg Mg Ge Mg Mg Ge Mg Mg Ge Mg Mg Ge Mg Mg Ge Mg Mg Ge Mg Mg Ge Mg Mg Ge Mg Mg Ge Mg Mg Ge Mg Mg Ge Mg Mg Ge Mg Mg Ge Mg Mg Ge Mg Mg Ge Mg Mg Ge Mg Mg Ge Mg Mg Ge Mg Mg Ge Mg Mg Ge Mg Mg Ge Mg Mg Ge Mg Mg Ge Mg Mg Ge Mg Mg Ge Mg Mg Ge Mg Mg Ge Mg Mg Ge Mg Mg Ge Mg Mg Ge Br Br Br Cr Cr Br Br Br Br Br Br Cr Cr Br Br Br Br Br Br Cr Cr Br Br Br Br Br Br Cr Cr Br Br Br Br Br Br Cr Cr Br Br Br Br Br Br Cr Cr Br Br Br Br Br Br Cr Cr Br Br Br Br Br Br Cr Cr Br Br Br Br Br Br Cr Cr Br Br Br Br Br Br Cr Cr Br Br Br Br Br Br Cr Cr Br Br Br Br Br Br Cr Cr Br Br Br", "substrate_atoms": 150, "positions_from_the_learned_potential_A": [[-17.94, 4.63, 6.75], [-17.94, 1.71, 6.75], [-15.7, 3.17, 6.65], [-15.7, 1.61, 8.9], [-15.7, 4.73, 8.9], [-17.94, 0.0, 8.87], [-17.94, 4.76, 11.17], [-17.94, 1.59, 11.17], [-15.7, 3.17, 11.17], [-15.7, 1.59, 13.41], [-15.7, 4.76, 13.41], [-17.94, 0.0, 13.41], [-17.94, 4.76, 15.65], [-17.94, 1.59, 15.65], [-15.7, 3.17, 15.65], [-15.7, 1.59, 17.89], [-15.7, 4.76, 17.89], [-17.94, 0.0, 17.89], [-17.94, 4.76, 20.14], [-17.94, 1.59, 20.14], [-15.7, 3.17, 20.14], [-15.7, 1.58, 22.39], [-15.7, 4.77, 22.39], [-17.94, 0.01, 22.34], [-17.94, 4.8, 24.65], [-17.94, 1.57, 24.63], [-15.7, 3.19, 24.69], [-15.7, 1.44, 26.76], [-15.7, 4.88, 26.87], [-17.94, 0.0, 26.84], [-13.45, 4.63, 6.75], [-13.45, 1.71, 6.75], [-11.21, 3.17, 6.65], [-11.21, 1.61, 8.9], [-11.21, 4.73, 8.9], [-13.45, 0.0, 8.87], [-13.45, 4.76, 11.17], [-13.45, 1.59, 11.17], [-11.21, 3.17, 11.17], [-11.21, 1.59, 13.41], [-11.21, 4.76, 13.41], [-13.45, 0.0, 13.41], [-13.45, 4.76, 15.65], [-13.45, 1.59, 15.65], [-11.21, 3.17, 15.65], [-11.21, 1.59, 17.89], [-11.21, 4.76, 17.89], [-13.45, 0.0, 17.89], [-13.45, 4.76, 20.14], [-13.45, 1.59, 20.14], [-11.21, 3.17, 20.14], [-11.21, 1.57, 22.39], [-11.21, 4.77, 22.39], [-13.46, 0.0, 22.34], [-13.46, 4.79, 24.63], [-13.46, 1.56, 24.62], [-11.21, 3.17, 24.68], [-11.2, 1.45, 26.78], [-11.22, 4.89, 26.79], [-13.45, 0.01, 26.83], [-8.97, 4.63, 6.75], [-8.97, 1.71, 6.75], [-6.73, 3.17, 6.65], [-6.73, 1.61, 8.9], [-6.73, 4.73, 8.9], [-8.97, 0.0, 8.87], [-8.97, 4.76, 11.17], [-8.97, 1.59, 11.17], [-6.73, 3.17, 11.17], [-6.73, 1.59, 13.41], [-6.73, 4.76, 13.41], [-8.97, 0.0, 13.41], [-8.97, 4.76, 15.65], [-8.97, 1.59, 15.65], [-6.73, 3.17, 15.65], [-6.73, 1.59, 17.89], [-6.73, 4.76, 17.89], [-8.97, 0.0, 17.89], [-8.97, 4.76, 20.14], [-8.97, 1.59, 20.14], [-6.73, 3.17, 20.14], [-6.73, 1.56, 22.38], [-6.73, 4.76, 22.39], [-8.97, 6.34, 22.33], [-8.97, 4.78, 24.62], [-8.96, 1.55, 24.63], [-6.73, 3.14, 24.69], [-6.72, 1.47, 26.9], [-6.73, 4.9, 26.73], [-8.97, 6.34, 26.83], [-4.48, 4.63, 6.75], [-4.48, 1.71, 6.75], [-2.24, 3.17, 6.65], [-2.24, 1.61, 8.9], [-2.24, 4.73, 8.9], [-4.48, 0.0, 8.87], [-4.48, 4.76, 11.17], [-4.48, 1.59, 11.17], [-2.24, 3.17, 11.17], [-2.24, 1.59, 13.41], [-2.24, 4.76, 13.41], [-4.48, 0.0, 13.41], [-4.48, 4.76, 15.65], [-4.48, 1.59, 15.65], [-2.24, 3.17, 15.65], [-2.24, 1.59, 17.89], [-2.24, 4.76, 17.89], [-4.48, 0.0, 17.89], [-4.48, 4.76, 20.14], [-4.48, 1.59, 20.14], [-2.24, 3.17, 20.14], [-2.25, 1.57, 22.39], [-2.24, 4.76, 22.39], [-4.49, 6.34, 22.33], [-4.49, 4.77, 24.62], [-4.5, 1.54, 24.64], [-2.25, 3.16, 24.68], [-2.26, 1.45, 26.82], [-2.24, 4.89, 26.78], [-4.49, 6.33, 26.83], [-22.42, 4.63, 6.75], [-22.42, 1.71, 6.75], [-20.18, 3.17, 6.65], [-20.18, 1.61, 8.9], [-20.18, 4.73, 8.9], [-22.42, 0.0, 8.87], [0.0, 4.76, 11.17], [0.0, 1.59, 11.17], [-20.18, 3.17, 11.17], [-20.18, 1.59, 13.41], [-20.18, 4.76, 13.41], [0.0, 0.0, 13.41], [0.0, 4.76, 15.65], [0.0, 1.59, 15.65], [-20.18, 3.17, 15.65], [-20.18, 1.59, 17.89], [-20.18, 4.76, 17.89], [0.0, 0.0, 17.89], [0.0, 4.76, 20.14], [0.0, 1.59, 20.14], [-20.18, 3.17, 20.14], [-20.18, 1.58, 22.39], [-20.18, 4.77, 22.39], [-22.42, 6.34, 22.33], [-22.42, 4.79, 24.63], [-0.0, 1.56, 24.63], [-20.18, 3.19, 24.7], [-20.19, 1.44, 26.78], [-20.18, 4.88, 26.87], [-0.0, 0.01, 26.83], [-17.69, 3.76, 45.19], [-19.66, 0.41, 45.19], [-16.03, 0.58, 45.19], [-15.92, 2.64, 43.78], [-17.79, 5.81, 43.77], [-16.02, 4.69, 42.36], [-14.06, 1.7, 42.36], [-17.69, 1.53, 42.36], [-19.56, 0.59, 39.15], [-15.92, 0.41, 39.15], [-17.9, 3.75, 39.15], [-17.79, 5.81, 37.74], [-14.06, 5.81, 37.74], [-17.89, 1.52, 36.33], [-15.93, 4.87, 36.33], [-19.56, 4.7, 36.33], [-15.82, 0.59, 33.12], [-17.79, 3.58, 33.12], [-14.16, 3.75, 33.12], [-19.66, 2.64, 31.71], [-15.92, 2.64, 31.7], [-14.16, 1.52, 30.29], [-17.8, 1.7, 30.29], [-15.82, 4.7, 30.29], [-12.09, 0.59, 45.19], [-14.05, 3.58, 45.19], [-10.42, 3.75, 45.19], [-10.32, 5.81, 43.78], [-12.19, 2.64, 43.77], [-10.42, 1.52, 42.36], [-8.45, 4.87, 42.36], [-12.08, 4.7, 42.36], [-13.96, 3.76, 39.15], [-10.31, 3.58, 39.15], [-12.29, 0.58, 39.15], [-12.19, 2.64, 37.74], [-8.45, 2.64, 37.74], [-12.29, 4.69, 36.33], [-10.32, 1.7, 36.33], [-13.95, 1.53, 36.33], [-10.22, 3.76, 33.12], [-12.18, 0.41, 33.12], [-8.55, 0.58, 33.12], [-14.06, 5.81, 31.71], [-10.32, 5.81, 31.7], [-8.55, 4.69, 30.29], [-12.19, 4.87, 30.29], [-10.21, 1.53, 30.29], [-6.48, 3.76, 45.19], [-8.44, 0.41, 45.19], [-4.82, 0.58, 45.19], [-4.71, 2.64, 43.78], [-6.58, 5.81, 43.77], [-4.81, 4.69, 42.36], [-2.85, 1.7, 42.36], [-6.48, 1.53, 42.36], [-8.35, 0.59, 39.15], [-4.71, 0.41, 39.15], [-6.69, 3.75, 39.15], [-6.58, 5.81, 37.74], [-2.84, 5.81, 37.74], [-6.68, 1.52, 36.33], [-4.72, 4.87, 36.33], [-8.34, 4.7, 36.33], [-4.61, 0.59, 33.12], [-6.58, 3.58, 33.12], [-2.95, 3.75, 33.12], [-8.45, 2.64, 31.71], [-4.71, 2.64, 31.7], [-2.94, 1.52, 30.29], [-6.59, 1.7, 30.29], [-4.61, 4.7, 30.29], [-0.87, 0.59, 45.19], [-2.84, 3.58, 45.19], [-21.63, 3.75, 45.19], [-21.53, 5.81, 43.78], [-0.97, 2.64, 43.77], [-21.63, 1.52, 42.36], [-19.67, 4.87, 42.36], [-0.87, 4.7, 42.36], [-2.74, 3.76, 39.15], [-21.52, 3.58, 39.15], [-1.08, 0.58, 39.15], [-0.97, 2.64, 37.74], [-19.66, 2.64, 37.74], [-1.07, 4.69, 36.33], [-21.53, 1.7, 36.33], [-2.74, 1.53, 36.33], [-21.43, 3.76, 33.12], [-0.97, 0.41, 33.12], [-19.77, 0.58, 33.12], [-2.84, 5.81, 31.71], [-21.53, 5.81, 31.7], [-19.76, 4.69, 30.29], [-0.98, 4.87, 30.29], [-21.42, 1.53, 30.29]], "relaxed_positions_A": [[-17.94, 4.63, 6.75], [-17.94, 1.71, 6.75], [-15.7, 3.17, 6.65], [-15.7, 1.61, 8.9], [-15.7, 4.73, 8.9], [-17.94, 0.0, 8.87], [-17.94, 4.76, 11.17], [-17.94, 1.59, 11.17], [-15.7, 3.17, 11.17], [-15.7, 1.59, 13.41], [-15.7, 4.76, 13.41], [-17.94, 0.0, 13.41], [-17.94, 4.76, 15.65], [-17.94, 1.59, 15.65], [-15.7, 3.17, 15.65], [-15.7, 1.59, 17.89], [-15.7, 4.76, 17.89], [-17.94, 0.0, 17.89], [-17.94, 4.76, 20.14], [-17.94, 1.59, 20.14], [-15.7, 3.17, 20.14], [-15.7, 1.59, 22.43], [-15.7, 4.76, 22.43], [-17.94, 0.01, 22.37], [-17.94, 4.8, 24.72], [-17.94, 1.58, 24.69], [-15.7, 3.2, 24.76], [-15.69, 1.45, 26.87], [-15.69, 4.86, 27.11], [-17.94, 0.02, 26.9], [-13.45, 4.63, 6.75], [-13.45, 1.71, 6.75], [-11.21, 3.17, 6.65], [-11.21, 1.61, 8.9], [-11.21, 4.73, 8.9], [-13.45, 0.0, 8.87], [-13.45, 4.76, 11.17], [-13.45, 1.59, 11.17], [-11.21, 3.17, 11.17], [-11.21, 1.59, 13.41], [-11.21, 4.76, 13.41], [-13.45, 0.0, 13.41], [-13.45, 4.76, 15.65], [-13.45, 1.59, 15.65], [-11.21, 3.17, 15.65], [-11.21, 1.59, 17.89], [-11.21, 4.76, 17.89], [-13.45, 0.0, 17.89], [-13.45, 4.76, 20.14], [-13.45, 1.59, 20.14], [-11.21, 3.17, 20.14], [-11.21, 1.58, 22.42], [-11.22, 4.76, 22.42], [-13.46, 0.0, 22.36], [-13.46, 4.8, 24.69], [-13.45, 1.57, 24.66], [-11.21, 3.18, 24.74], [-11.2, 1.47, 26.9], [-11.24, 4.88, 26.98], [-13.45, 0.02, 26.86], [-8.97, 4.63, 6.75], [-8.97, 1.71, 6.75], [-6.73, 3.17, 6.65], [-6.73, 1.61, 8.9], [-6.73, 4.73, 8.9], [-8.97, 0.0, 8.87], [-8.97, 4.76, 11.17], [-8.97, 1.59, 11.17], [-6.73, 3.17, 11.17], [-6.73, 1.59, 13.41], [-6.73, 4.76, 13.41], [-8.97, 0.0, 13.41], [-8.97, 4.76, 15.65], [-8.97, 1.59, 15.65], [-6.73, 3.17, 15.65], [-6.73, 1.59, 17.89], [-6.73, 4.76, 17.89], [-8.97, 0.0, 17.89], [-8.97, 4.76, 20.14], [-8.97, 1.59, 20.14], [-6.73, 3.17, 20.14], [-6.73, 1.58, 22.42], [-6.73, 4.75, 22.42], [-8.97, 6.34, 22.36], [-8.99, 4.78, 24.67], [-8.95, 1.55, 24.68], [-6.73, 3.14, 24.74], [-6.73, 1.49, 27.1], [-6.74, 4.9, 26.8], [-8.97, 6.33, 26.87], [-4.48, 4.63, 6.75], [-4.48, 1.71, 6.75], [-2.24, 3.17, 6.65], [-2.24, 1.61, 8.9], [-2.24, 4.73, 8.9], [-4.48, 0.0, 8.87], [-4.48, 4.76, 11.17], [-4.48, 1.59, 11.17], [-2.24, 3.17, 11.17], [-2.24, 1.59, 13.41], [-2.24, 4.76, 13.41], [-4.48, 0.0, 13.41], [-4.48, 4.76, 15.65], [-4.48, 1.59, 15.65], [-2.24, 3.17, 15.65], [-2.24, 1.59, 17.89], [-2.24, 4.76, 17.89], [-4.48, 0.0, 17.89], [-4.48, 4.76, 20.14], [-4.48, 1.59, 20.14], [-2.24, 3.17, 20.14], [-2.25, 1.58, 22.42], [-2.24, 4.76, 22.42], [-4.49, 6.34, 22.36], [-4.49, 4.76, 24.66], [-4.51, 1.54, 24.69], [-2.25, 3.16, 24.73], [-2.27, 1.46, 26.97], [-2.24, 4.88, 26.88], [-4.5, 6.32, 26.87], [-22.42, 4.63, 6.75], [-22.42, 1.71, 6.75], [-20.18, 3.17, 6.65], [-20.18, 1.61, 8.9], [-20.18, 4.73, 8.9], [-22.42, 0.0, 8.87], [0.0, 4.76, 11.17], [0.0, 1.59, 11.17], [-20.18, 3.17, 11.17], [-20.18, 1.59, 13.41], [-20.18, 4.76, 13.41], [0.0, 0.0, 13.41], [0.0, 4.76, 15.65], [0.0, 1.59, 15.65], [-20.18, 3.17, 15.65], [-20.18, 1.59, 17.89], [-20.18, 4.76, 17.89], [0.0, 0.0, 17.89], [0.0, 4.76, 20.14], [0.0, 1.59, 20.14], [-20.18, 3.17, 20.14], [-20.18, 1.59, 22.43], [-20.18, 4.76, 22.43], [-22.42, 6.34, 22.36], [-22.41, 4.79, 24.68], [-0.01, 1.56, 24.68], [-20.18, 3.19, 24.77], [-20.21, 1.45, 26.91], [-20.18, 4.86, 27.08], [-0.02, 0.0, 26.87], [-17.7, 3.74, 45.08], [-19.66, 0.39, 45.08], [-16.03, 0.56, 45.08], [-15.93, 2.62, 43.67], [-17.8, 5.79, 43.66], [-16.03, 4.67, 42.25], [-14.06, 1.68, 42.25], [-17.69, 1.51, 42.25], [-19.56, 0.56, 39.05], [-15.92, 0.39, 39.05], [-17.9, 3.73, 39.05], [-17.8, 5.79, 37.64], [-14.06, 5.79, 37.63], [-17.9, 1.5, 36.22], [-15.93, 4.85, 36.22], [-19.56, 4.68, 36.22], [-15.83, 0.6, 32.99], [-17.8, 3.62, 32.95], [-14.2, 3.77, 32.95], [-19.65, 2.63, 31.56], [-15.95, 2.63, 31.56], [-14.21, 1.54, 30.09], [-17.8, 1.65, 30.15], [-15.86, 4.64, 29.96], [-12.09, 0.56, 45.08], [-14.05, 3.56, 45.08], [-10.43, 3.73, 45.08], [-10.32, 5.79, 43.67], [-12.19, 2.62, 43.66], [-10.42, 1.5, 42.25], [-8.46, 4.85, 42.25], [-12.08, 4.68, 42.25], [-13.96, 3.74, 39.05], [-10.32, 3.56, 39.05], [-12.29, 0.56, 39.05], [-12.19, 2.62, 37.64], [-8.45, 2.62, 37.63], [-12.29, 4.67, 36.22], [-10.33, 1.68, 36.22], [-13.95, 1.51, 36.22], [-10.17, 3.77, 33.03], [-12.13, 0.39, 33.01], [-8.54, 0.58, 32.98], [-14.06, 5.82, 31.55], [-10.31, 5.81, 31.6], [-8.55, 4.7, 30.14], [-12.1, 4.83, 30.11], [-10.26, 1.56, 30.17], [-6.48, 3.74, 45.08], [-8.45, 0.39, 45.08], [-4.82, 0.56, 45.08], [-4.71, 2.62, 43.67], [-6.58, 5.79, 43.66], [-4.81, 4.67, 42.25], [-2.85, 1.68, 42.25], [-6.48, 1.51, 42.25], [-8.35, 0.56, 39.05], [-4.71, 0.39, 39.05], [-6.69, 3.73, 39.05], [-6.58, 5.79, 37.64], [-2.85, 5.79, 37.63], [-6.68, 1.5, 36.22], [-4.72, 4.85, 36.22], [-8.35, 4.68, 36.22], [-4.61, 0.58, 32.98], [-6.57, 3.56, 32.96], [-2.97, 3.77, 33.05], [-8.46, 2.66, 31.58], [-4.69, 2.66, 31.57], [-2.87, 1.55, 30.14], [-6.59, 1.73, 29.99], [-4.56, 4.7, 30.13], [-0.88, 0.56, 45.08], [-2.84, 3.56, 45.08], [-21.64, 3.73, 45.08], [-21.53, 5.79, 43.67], [-0.98, 2.62, 43.66], [-21.63, 1.5, 42.25], [-19.67, 4.85, 42.25], [-0.87, 4.68, 42.25], [-2.75, 3.74, 39.05], [-21.53, 3.56, 39.05], [-1.08, 0.56, 39.05], [-0.98, 2.62, 37.64], [-19.66, 2.62, 37.63], [-1.08, 4.67, 36.22], [-21.54, 1.68, 36.22], [-2.74, 1.51, 36.22], [-21.39, 3.77, 32.97], [-0.98, 0.42, 33.01], [-19.79, 0.57, 32.98], [-2.83, 5.81, 31.62], [-21.54, 5.82, 31.55], [-19.76, 4.66, 29.99], [-1.01, 4.82, 30.18], [-21.38, 1.54, 30.07]], "largest_force_eV_per_A": 0.074}, "notes_on_the_results": {"warnings": ["The joined cell has next to no gap in r²SCAN, so the offsets depend on how the states there are filled."]}, "run_times": ["structure search with the learned potential PET-MAD and D3 (246 atoms): 197 s on 16 vCPUs (AMD EPYC).", "r²SCAN+rVV10 potentials and edges of a bulk crystal in our DFT code, 2 runs (3 to 8 atoms): 4 to 20 s each on 16 vCPUs (AMD EPYC, Intel Xeon).", "HSE06 band edges of a bulk crystal in our DFT code, 2 runs (3 to 8 atoms): 9 to 19 s each on 16 vCPUs (AMD EPYC).", "r²SCAN+rVV10 relaxation of a slab in our DFT code, 3 runs (246 atoms): 2,452 to 4,500 s each on 60 vCPUs (Intel Xeon).", "r²SCAN+rVV10 single point of a slab in our DFT code (246 atoms): 1,617 s on 60 vCPUs (Intel Xeon).", "r²SCAN+rVV10 relaxation of a slab in our DFT code, 2 runs (96 to 150 atoms): 345 to 412 s each on 16 vCPUs (Intel Xeon).", "r²SCAN+rVV10 single point of a slab in our DFT code, 2 runs (96 to 150 atoms): 197 to 388 s each on 16 vCPUs (Intel Xeon)."]}